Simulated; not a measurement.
{"material": "R-3m LiPb(11-20) on C2/m MgMoO₄(010)", "family": "metals on semiconductors and insulators", "design": {"substrate": "MgMoO4", "film": "LiPb", "fit": 1}, "method": "One abrupt interface between two stoichiometric slabs in vacuum, at 0 K, with the film strained to the substrate. Indices are on the axes of each space group's standard setting. Each crystal was relaxed beforehand in r²SCAN+rVV10 in VASP. The learned potential PET-MAD ranked its faces and endings, and with D3 chose the arrangement, and but for magnetic metals and some other magnets set the film's thinning and inner displacements and each slab's far face, which DFT holds as they are. r²SCAN+rVV10 in our DFT code (PAW, 480 eV, dipole correction) relaxed up to 6 Å on each side of the interface, and the same atoms of each slab alone, for up to three pairs of endings. The values are those of the pair with the highest work of separation less the cost of its two cuts, which is the potential's less what the bare slabs gain in DFT. Band edges are those of the unstrained bulk crystals in HSE06, plus any spin–orbit shift from r²SCAN in VASP, lined up by the atoms' potentials in each slab's middle, and followed to the interface along any field there.", "check_against_measurements": {"summary": "The barriers were compared with published measurements on 249 pairs, whatever face was measured and with a pair's two barriers related by its measured gap, and were 0.45 eV off for electrons and 0.53 for holes (root mean square), with the largest misses on wide gaps. Their differences between two substrates under one metal beat predicting none, though for electrons only narrowly without the gaps of over 5 eV, but those between two metals on one substrate didn't: they were 0.44 eV off against 0.38, though 70% of those measured at 0.2 eV or more had the right sign. The works were compared with those of 62 pairs, mostly from liquid drops on ceramics or glass and then raised by 28% (the median by which the solid metals' calculated surface energies exceed their liquids' measured surface tensions), and were 0.76 J/m² too high on average, most of all on nitrides, SiC and diamond, and their differences were worse than predicting none (1.04 against 0.54 J/m²). The dipole is unchecked. Where two metals' barriers were calculated to differ by 0.65 eV or more, the measured difference was typically a third of that, so a ranking of metals is the calculation's, and may not hold in real contacts. The 25 electron barriers that were calculated at 0.6 eV or less, with 1.5 eV or more for holes, were 0.5 eV too low on average. About a fifth of the library was added after this comparison: most of its magnets, ordered alloys and semimetals, every crystal of over 24 atoms, and those with Pr, Nd or a noble gas. Eleven electron barriers with those metals, seven of them Cr's, were then 0.77 eV off, or 0.43 without Cr on BN, which was 2.2 eV too low. Three more were stopped unfinished.", "properties": {"electron barrier": {"bar": "missed, with an error in a change of substrate of 0.63 eV, against a bar of 0.40 and 1.31 for predicting no change", "least_change_taken_as_resolved": "0.65 eV"}, "hole barrier": {"bar": "missed, with an error in a change of substrate of 0.80 eV, against a bar of 0.40 and 1.71 for predicting no change", "least_change_taken_as_resolved": "0.8 eV"}}, "failed": {"a barrier's change between two metals on one substrate": "an error of 0.44 eV, against a bar of 0.40 and 0.38 for predicting no change", "work of separation": "an error in a change of 1.04 J/m², against a bar of 0.45 and 0.54 for predicting no change"}}, "known_limit": "Against measurements of liquid metals on crystals with a gap, this method's works of separation did worse than predicting no change. They are those of ideal, clean faces, and can be many times the measured ones, above all on diamond, SiC and nitrides.", "warnings": ["Nothing tests how far the two crystals would react in time, or whether this interface could be grown. Other faces, endings or oxygen contents can give very different values."], "caution": "Some of these results are doubtful; see the notes after them.", "substrate": {"formula": "MgMoO4", "space_group": "C2/m", "lattice_lengths_A": [10.24, 9.211, 7.018], "face": "(010)", "cells_in_the_ending": 1, "outer_planes_before_relaxing": "MgO₂, Mo at 0.9 Å, O₄ at 1.8 Å (the cut goes through a plane of MgO₆, and leaves it partly filled, with MgO₂)", "on_the_relaxed_bare_face": "each element's outermost atom lies at a depth of 0.0 Å for O, 0.5 Å for Mg and 0.9 Å for Mo", "hse06_gap_eV": 5.12, "r2scan_rvv10_gap_without_spin_orbit_coupling_eV": 4.03, "spin_orbit_coupling_included": true, "bare_ionisation_energy_eV": 7.98, "bare_electron_affinity_eV": 2.87}, "film": {"formula": "LiPb", "space_group": "R-3m", "lattice_lengths_A": [4.973, 4.973, 6.115], "face": "(11-20)", "cells_in_the_ending": 1, "outer_planes_before_relaxing": "LiPb, LiPb at 2.5 Å", "on_the_relaxed_bare_face": "each element's outermost atom lies at a depth of 0.0 Å for Li and 0.1 Å for Pb", "note": "The lattice lengths are the unstrained crystal's, and the bare levels the strained film's.", "bare_work_function_eV": 3.78}, "fit": "4 cells of LiPb(11-20) on 1 of MgMoO₄(010), with [1-10-1] along [001], in 68.6 Å² and 136 atoms; the film is strained by +1.1% and −3.4% in the plane and +1.4% along its normal", "values": {"electron_barrier_eV": 0.67, "hole_barrier_eV": 4.45, "work_of_separation_J_per_m2": 0.42, "shortest_distance_across_A": 1.9, "interface_dipole_eV": 0.24}, "standard_errors": {}, "definitions": {"electron_barrier_eV": "The substrate's conduction edge less the Fermi level.", "hole_barrier_eV": "The Fermi level less the substrate's valence edge.", "work_of_separation_J_per_m2": "The energy to part the interface into two relaxed slabs, with the film still strained.", "shortest_distance_across_A": "The shortest distance between an atom of the substrate and one of the film.", "interface_dipole_eV": "How far joining raises the film's levels against the substrate's, from where a common vacuum level puts them."}, "search": ["the learned potential PET-MAD, with D3's dispersion, relaxed 32 placings, and has a work of separation of 0.47 J/m² for this one", "MgMoO₄ ends, before relaxing and in one cell of its face, in MgO₂, Mo at 0.9 Å, O₄ at 1.8 Å (the cut goes through a plane of MgO₆, and leaves it partly filled, with MgO₂)", "LiPb ends, before relaxing and in one cell of its face, in LiPb, LiPb at 2.5 Å"], "other_endings": [], "bonding": "shortest distance across 1.90 Å (Li–O, the film's atom first); contacts within 1.17 times their covalent radii and 0.7 Å of both atoms' shortest: Li–O 2.9 per nm² at 1.90 Å", "structure": {"cell_A": [[7.018, 0.0, 0.0], [-3.059, 9.773, 0.0], [0.0, 0.0, 46.08]], "symbols": "O O Mg Mo O O O O Mg Mg Mo Mo O O O O O O O O O O Mg Mo Mo Mg O O O O O O Mg Mg Mo Mo O O O O O O O O O O Mg Mo Mo Mg O O O O O O Mg Mg Mo Mo O O O O O O O O O O Mg Mo Mo Mg O O O O O O Mg Mg Mo Mo O O O O O O O O Mo Mg O O Li Pb Li Pb Li Pb Li Pb Li Pb Li Pb Li Pb Li Pb Li Pb Li Pb Li Pb Li Pb Li Pb Li Pb Li Pb Li Pb Li Pb Li Pb Li Pb Li Pb", "substrate_atoms": 96, "positions_from_the_learned_potential_A": [[2.0, 9.72, 6.77], [1.97, 0.05, 6.77], [-3.06, 9.77, 7.32], [3.51, 0.0, 7.68], [4.07, 8.33, 8.6], [-0.11, 1.43, 8.6], [0.39, 8.32, 8.68], [3.57, 1.46, 8.67], [3.59, 2.84, 10.15], [0.37, 6.93, 10.15], [0.01, 2.34, 10.09], [3.95, 7.43, 10.09], [5.6, 3.45, 10.16], [-1.64, 6.33, 10.16], [1.59, 3.13, 10.1], [2.38, 6.63, 10.11], [3.88, 1.37, 11.41], [0.07, 8.39, 11.42], [3.5, 4.46, 11.46], [0.46, 5.31, 11.46], [-0.09, 1.33, 11.5], [4.05, 8.45, 11.5], [-1.53, 4.88, 11.68], [1.98, 4.89, 12.34], [0.45, 9.77, 12.4], [7.02, 0.0, 13.01], [5.69, 3.59, 13.23], [-1.73, 6.19, 13.23], [1.99, 0.41, 13.27], [1.97, 9.36, 13.27], [1.64, 3.49, 13.34], [2.32, 6.28, 13.34], [2.07, 7.81, 14.67], [1.88, 1.96, 14.67], [-1.56, 7.14, 14.67], [5.52, 2.64, 14.67], [4.12, 8.4, 14.67], [-0.16, 1.37, 14.67], [0.06, 7.82, 14.67], [3.9, 1.95, 14.67], [2.32, 6.28, 16.0], [1.64, 3.49, 16.0], [1.97, 9.36, 16.07], [1.99, 0.41, 16.07], [-1.75, 6.19, 16.12], [5.71, 3.58, 16.12], [0.0, 0.0, 16.31], [3.51, 0.0, 16.96], [1.98, 4.89, 16.98], [-1.53, 4.89, 17.63], [4.18, 8.46, 17.83], [-0.22, 1.31, 17.83], [0.47, 5.3, 17.87], [3.49, 4.47, 17.87], [0.11, 8.38, 17.94], [3.85, 1.4, 17.94], [3.6, 2.92, 19.27], [0.36, 6.85, 19.27], [-0.04, 2.25, 19.27], [4.0, 7.52, 19.27], [5.65, 3.52, 19.27], [-1.69, 6.26, 19.27], [1.59, 2.94, 19.27], [2.37, 6.84, 19.27], [3.81, 1.39, 20.66], [0.14, 8.38, 20.66], [3.5, 4.48, 20.66], [0.46, 5.29, 20.66], [-0.22, 1.31, 20.73], [4.17, 8.47, 20.72], [-1.53, 4.89, 20.92], [1.98, 4.88, 21.52], [0.45, 9.77, 21.65], [3.96, 9.77, 22.25], [5.55, 3.6, 22.51], [-1.59, 6.23, 22.45], [1.97, 0.38, 22.53], [1.98, 9.38, 22.53], [1.61, 3.51, 22.52], [2.35, 6.25, 22.53], [2.08, 7.75, 23.75], [1.87, 2.01, 23.74], [-1.51, 7.22, 23.87], [5.47, 2.55, 23.89], [4.07, 8.33, 23.8], [-0.12, 1.45, 23.79], [0.08, 7.99, 23.9], [3.88, 1.77, 23.88], [2.07, 6.32, 25.26], [1.88, 3.44, 25.24], [-1.67, 6.29, 25.35], [5.61, 3.42, 25.41], [1.98, 4.88, 26.22], [5.49, 4.89, 26.66], [0.46, 4.96, 27.22], [3.5, 4.78, 27.21], [3.74, 4.88, 39.31], [1.87, 2.44, 39.31], [3.63, 2.44, 36.77], [1.99, 4.88, 36.85], [3.75, 4.87, 34.3], [1.88, 2.43, 34.3], [3.68, 2.51, 31.79], [1.98, 4.9, 31.69], [3.62, 4.7, 29.08], [1.73, 2.33, 29.41], [0.46, 9.77, 39.31], [-1.41, 7.33, 39.31], [0.35, 7.33, 36.77], [-1.3, 9.77, 36.85], [0.46, 9.76, 34.3], [-1.4, 7.31, 34.3], [0.3, 7.3, 31.78], [1.84, 0.05, 31.79], [0.43, 9.74, 29.22], [-1.59, 7.26, 29.26], [0.23, 4.88, 39.31], [5.38, 2.44, 39.31], [0.13, 2.44, 36.77], [-1.52, 4.88, 36.85], [0.24, 4.87, 34.3], [5.39, 2.43, 34.3], [0.07, 2.42, 31.91], [-1.52, 4.9, 31.62], [0.35, 5.04, 29.08], [5.54, 2.46, 29.28], [-3.05, 9.77, 39.31], [2.1, 7.33, 39.31], [3.86, 7.33, 36.77], [2.21, 9.77, 36.85], [-3.04, 9.76, 34.3], [2.11, 7.31, 34.3], [3.91, 7.39, 31.91], [2.13, 9.76, 31.76], [-3.03, 9.75, 29.4], [2.24, 7.43, 29.41]], "relaxed_positions_A": [[2.0, 9.72, 6.77], [1.97, 0.05, 6.77], [-3.06, 9.77, 7.32], [3.51, 0.0, 7.68], [4.07, 8.33, 8.6], [-0.11, 1.43, 8.6], [0.39, 8.32, 8.68], [3.57, 1.46, 8.67], [3.59, 2.84, 10.15], [0.37, 6.93, 10.15], [0.01, 2.34, 10.09], [3.95, 7.43, 10.09], [5.6, 3.45, 10.16], [-1.64, 6.33, 10.16], [1.59, 3.13, 10.1], [2.38, 6.63, 10.11], [3.88, 1.37, 11.41], [0.07, 8.39, 11.42], [3.5, 4.46, 11.46], [0.46, 5.31, 11.46], [-0.09, 1.33, 11.5], [4.05, 8.45, 11.5], [-1.53, 4.88, 11.68], [1.98, 4.89, 12.34], [0.45, 9.77, 12.4], [7.02, 0.0, 13.01], [5.69, 3.59, 13.23], [-1.73, 6.19, 13.23], [1.99, 0.41, 13.27], [1.97, 9.36, 13.27], [1.64, 3.49, 13.34], [2.32, 6.28, 13.34], [2.07, 7.81, 14.67], [1.88, 1.96, 14.67], [-1.56, 7.14, 14.67], [5.52, 2.64, 14.67], [4.12, 8.4, 14.67], [-0.16, 1.37, 14.67], [0.06, 7.82, 14.67], [3.9, 1.95, 14.67], [2.32, 6.28, 16.0], [1.64, 3.49, 16.0], [1.97, 9.36, 16.07], [1.99, 0.41, 16.07], [-1.75, 6.19, 16.12], [5.71, 3.58, 16.12], [0.0, 0.0, 16.31], [3.51, 0.0, 16.96], [1.98, 4.89, 16.98], [-1.53, 4.89, 17.63], [4.18, 8.46, 17.83], [-0.22, 1.31, 17.83], [0.47, 5.3, 17.87], [3.49, 4.47, 17.87], [0.11, 8.38, 17.94], [3.85, 1.4, 17.94], [3.6, 2.92, 19.27], [0.36, 6.85, 19.27], [-0.04, 2.25, 19.27], [4.0, 7.52, 19.27], [5.65, 3.52, 19.27], [-1.69, 6.26, 19.27], [1.59, 2.94, 19.27], [2.37, 6.84, 19.27], [3.82, 1.38, 20.67], [0.14, 8.39, 20.67], [3.5, 4.48, 20.65], [0.46, 5.29, 20.64], [-0.22, 1.31, 20.72], [4.18, 8.47, 20.71], [-1.53, 4.89, 20.93], [1.98, 4.88, 21.51], [0.45, 9.77, 21.68], [3.96, 9.77, 22.27], [5.57, 3.57, 22.46], [-1.61, 6.24, 22.42], [1.97, 0.4, 22.54], [1.99, 9.36, 22.54], [1.61, 3.51, 22.5], [2.35, 6.25, 22.51], [2.08, 7.73, 23.79], [1.88, 2.04, 23.78], [-1.51, 7.21, 23.85], [5.47, 2.56, 23.86], [4.08, 8.32, 23.81], [-0.13, 1.45, 23.79], [0.07, 8.01, 23.86], [3.89, 1.76, 23.84], [2.06, 6.32, 25.26], [1.9, 3.45, 25.25], [-1.64, 6.25, 25.31], [5.59, 3.47, 25.35], [1.98, 4.88, 26.24], [5.49, 4.88, 26.7], [0.45, 4.95, 27.2], [3.5, 4.8, 27.2], [3.73, 4.88, 39.31], [1.86, 2.44, 39.31], [3.62, 2.44, 36.77], [1.98, 4.88, 36.86], [3.74, 4.87, 34.31], [1.87, 2.42, 34.31], [3.66, 2.49, 31.76], [1.98, 4.9, 31.73], [3.61, 4.71, 29.1], [1.72, 2.34, 29.37], [0.45, 9.77, 39.31], [-1.42, 7.33, 39.31], [0.34, 7.32, 36.77], [-1.31, 9.77, 36.86], [0.45, 9.75, 34.31], [-1.41, 7.31, 34.31], [0.3, 7.31, 31.76], [1.84, 0.04, 31.69], [0.44, 9.75, 29.1], [-1.58, 7.29, 29.31], [0.22, 4.88, 39.31], [5.37, 2.44, 39.31], [0.11, 2.44, 36.77], [-1.53, 4.88, 36.86], [0.23, 4.87, 34.31], [5.38, 2.42, 34.31], [0.07, 2.4, 31.9], [-1.52, 4.89, 31.65], [0.35, 5.03, 29.1], [5.54, 2.46, 29.31], [-3.06, 9.77, 39.31], [2.09, 7.33, 39.31], [3.85, 7.32, 36.77], [2.2, 9.77, 36.86], [-3.06, 9.75, 34.31], [2.09, 7.31, 34.31], [3.9, 7.41, 31.9], [2.13, 9.76, 31.68], [-3.05, 9.76, 29.18], [2.25, 7.41, 29.37]], "largest_force_eV_per_A": 0.068}, "notes_on_the_results": {"warnings": ["MgMoO₄'s bare levels, and so the dipole, are those of its partly filled plane, and may be far from a real surface's. So may the line-up, where the crystals hardly bond."]}, "run_times": ["structure search with the learned potential PET-MAD and D3 (136 atoms): 232 s on 16 vCPUs (Intel Xeon).", "r²SCAN+rVV10 potentials and edges of a bulk crystal in our DFT code (24 atoms): 17 s on 16 vCPUs (Intel Xeon).", "HSE06 band edges of a bulk crystal in our DFT code (24 atoms): 19 s on 60 vCPUs (AMD EPYC).", "r²SCAN+rVV10 relaxation of a slab in our DFT code, 3 runs (40 to 136 atoms): 57 to 337 s each on 16 vCPUs (AMD EPYC, Intel Xeon).", "r²SCAN+rVV10 single point of a slab in our DFT code, 3 runs (40 to 136 atoms): 41 to 464 s each on 16 vCPUs (Intel Xeon)."]}